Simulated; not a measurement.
{"formula": "RaGeO3", "space_group": "P2_12_12_1", "property": "Bader charges", "method": {"name": "r²SCAN, with Bader's analysis of the density", "program": "our DFT code", "known_error": "In our tests on over 100 crystals, our DFT code's and VASP's mean charges of an element differed by 0.01 e in the median, and by about 0.3 e at most, in perchlorates, where our DFT code's match a calculation with all the electrons."}, "notes": ["A Bader charge is not an oxidation state: in a salt it's usually smaller, and in an alloy it also counts how the atoms share the space.", "Our own script averages the atoms' charges, and gives any maximum of the density on a bond between two like atoms of a non-metal or metalloid to those atoms.", "The values leave out spin–orbit coupling.", "The remaining notes are on the crystal's structure and ground state.", "Nearly all the compounds of Ra from which the hull is built are copies of like elements' compounds, so a missing competing phase is likelier than usual.", "The gap in r²SCAN is typically 20 to 30% too narrow, by our tests."], "caution": "The crystal's structure or ground state is in some doubt; see the notes after the results.", "structure": {"cell": {"a": 4.729, "b": 5.856, "c": 13.112}, "sites": [["Ra", "4a", 0.227, 0.1858, 0.3594], ["Ge", "4a", 0.1754, 0.8033, 0.5745], ["O", "4a", 0.2005, 0.2861, 0.951], ["O", "4a", 0.2427, 0.6124, 0.6713], ["O", "4a", 0.2396, 0.091, 0.5905]], "relaxed_in": "r²SCAN", "starting_structure": "a guess, made by putting other elements into another crystal's structure, with its cell estimated from like compounds, by learned potentials and a fit to DFT's volumes"}, "values": {"mean_charges_e": {"Ra": 1.69, "Ge": 2.4, "O": -1.36}, "mean_basin_volumes_Å3": {"Ra": 29.9, "Ge": 8.1, "O": 17.5}}, "ground_state": {"method": "r²SCAN", "program": "our DFT code", "energy_above_hull_meV_per_atom": 5, "magnetic_order": "none"}, "notes_on_the_results": {"notes": ["The remaining notes are on the crystal's structure and ground state.", "The crystal lies 5 meV per atom above another structure of this formula, one built by analogy with a form of BaGeO₃, in space group C2/c."]}, "run_times": {"this_property": ["Our DFT code, r²SCAN single point with Bader charges (20 atoms, 120 k-points): 78 s on 4 vCPUs (Intel Xeon)."]}}